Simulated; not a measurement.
{"formula": "Ba4BiSbO8", "space_group": "Cmmm", "property": "dielectric response", "method": {"name": "r²SCAN perturbation theory, at 0 K", "program": "dft", "known_error": "In our tests of r²SCAN on salts of Pb or Bi, without spin–orbit coupling, no electronic permittivity under 10 was compared with a measurement."}, "notes": ["The indices and the reflectance, at normal incidence, hold well below the gap and above the vibrations, and the polarisability is by Clausius and Mossotti's relation. A single permittivity is a mean over directions, and the single index and the reflectance follow from the mean electronic permittivity. The principal indices are listed lowest first, and the birefringence is their spread.", "Tensors have x along a and y in the plane of a and b, and a Born tensor is that of the atom at its site's listed position, with a row for each direction of the field. An element's sites are numbered in the structure's order.", "The listed frequencies are harmonic, at Γ and transverse, with each degenerate set given once, and a negative one is imaginary. Stability away from Γ wasn't calculated.", "The remaining notes are on the crystal's structure and ground state.", "With spin–orbit coupling a gap in r²SCAN is usually too narrow, so it needn't be nearer the real one than the gap without."], "structure": {"cell": {"a": 6.031, "b": 13.495, "c": 6.089}, "sites": [["Ba", "4i", 0, 0.355, 0], ["Ba", "4j", 0, 0.1482, 0.5], ["Bi", "2a", 0, 0, 0], ["Sb", "2c", 0.5, 0, 0.5], ["O", "4i", 0, 0.1721, 0], ["O", "4j", 0, 0.3488, 0.5], ["O", "8o", 0.2647, 0, 0.2723]], "relaxed_in": "r²SCAN", "starting_structure": "a guess, made by putting other elements into another crystal's structure, and relaxing or resizing it with learned potentials"}, "values": {"static_permittivity": null, "electronic_permittivity": 4.45, "ionic_permittivity": null, "refractive_index": 2.11, "principal_refractive_indices": [2.098, 2.108, 2.121], "birefringence": 0.024, "reflectance_below_the_gap": 0.127, "electronic_polarisability_Å3_per_formula_unit": 31.6, "static_permittivity_tensor": null, "electronic_permittivity_tensor": [[4.4, 0, 0], [0, 4.5, 0], [0, 0, 4.44]], "born_charges_e": [{"site": "Ba1", "mean": 2.7, "tensor": [[2.5, 0, 0], [0, 3.25, 0], [0, 0, 2.33]]}, {"site": "Ba2", "mean": 2.68, "tensor": [[2.53, 0, 0], [0, 2.88, 0], [0, 0, 2.63]]}, {"site": "Bi", "mean": 4.69, "tensor": [[4.47, 0, 0], [0, 4.83, 0], [0, 0, 4.76]]}, {"site": "Sb", "mean": 5.28, "tensor": [[5.7, 0, 0], [0, 4.6, 0], [0, 0, 5.54]]}, {"site": "O1", "mean": -2.66, "tensor": [[-1.76, 0, 0], [0, -4.43, 0], [0, 0, -1.77]]}, {"site": "O2", "mean": -2.41, "tensor": [[-2.18, 0, 0], [0, -2.95, 0], [0, 0, -2.11]]}, {"site": "O3", "mean": -2.65, "tensor": [[-3.08, 0, -1.11], [0, -1.73, 0], [-1.16, 0, -3.12]]}], "infrared_active_frequencies_cm-1": [-62, -56, 78, 92, 95, 109, 129, 138, 142, 156, 157, 231, 233, 286, 329, 329, 351, 488, 542, 549], "permittivity_that_each_adds": null, "other_optical_frequencies_cm-1": [-84, 45, 72, 75, 97, 100, 117, 137, 152, 156, 182, 238, 332, 335, 361, 456, 507, 570, 694], "highest_polar_longitudinal_frequency_cm-1": 643}, "ground_state": {"method": "r²SCAN", "program": "dft", "energy_above_hull_meV_per_atom": 5, "magnetic_order": "none"}, "notes_on_the_results": {"notes": ["The static permittivity is too unsure to count as a result. A vibration at Γ is imaginary, at 84i cm⁻¹, so in r²SCAN the crystal would distort, unless zero-point motion or heat holds it. The ions' response holds only at a minimum. Moving the atoms along the vibration at 84i cm⁻¹ would lower the space group to C2/m. From the electrons and the real vibrations alone, the static permittivity would be 22.8 along a, 19.8 along b and 20.0 along c, with a mean of 20.9. That leaves out a polar vibration that came out imaginary or at zero, so a real crystal's value may be far higher for a field along that vibration's dipole.", "The lowest optical vibration's kinetic energy is 77% O and 23% Ba, and the highest one's 100% O.", "By site, the lowest vibration's kinetic energy is 53% O1, 20% Ba2, 14% O3 and 10% O2.", "The structure's symmetry forbids piezoelectricity.", "The remaining notes are on the crystal's structure and ground state.", "Without spin–orbit coupling, a wide gap in r²SCAN of an oxide of Bi is typically within about 10% of the measured edge of absorption."]}, "run_times": {"this_property": ["r²SCAN DFPT Γ-point phonons, permittivity and Born charges with their ground state (14 atoms, 72 k-points, further k-points of its own for the field's response): 56 s on 16 vCPUs (Intel Xeon)."]}}